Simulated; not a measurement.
{"series": "Reactions with HI in the gas: protolysis, by its H–I, at a precursor's MeCp", "what_changes": "the precursor, which may be a fragment of one or the product of its earlier exchanges, and may never have been made", "about": "These values are gathered from the members' own records, and the series may have further members that aren't given here. A pair of members is compared in the methods that have both. The methods disagree on it if two put it in opposite orders, each by more than any stated margin, and it's otherwise too close to tell if one is within that margin. Signs are counted likewise. A percentage is null where the mean size is within the margin. Agreement between methods doesn't show that they're right.", "quantities": [{"quantity": "the reaction's enthalpy at 298 K, in kJ/mol", "methods_and_checks": ["Single points in def2-TZVPD in PySCF, on ωB97X-D3(BJ) structures (or in a few cases ωB97X-V's) that the learned potential OrbMol-v2 proposed, with harmonic thermal terms. Each is one reaction of free molecules in the gas, which was listed by rule, and the pair may react faster in another way. Against measurements on small molecules, ωB97M-V missed three of our five marks. Its reaction enthalpies are off by 7 kJ/mol on average (8%) in 27 cases with no transition metal, which passed, and by 20 (24%) in 14 with one, which missed. Its 16 rates of abstraction are off threefold on average, which passed. Its 12 other rates are off twentyfold, and their changes between like cases by 106%, which missed. The worst are its only two of transition metals: Ti(NMe2)4 with NH3 is ten million times too slow, for no known reason, and Fe(CO)4 with H2, which changes spin, 20,000 times too fast. Its 20 activation energies are off by 7 kJ/mol (42%), which missed. In that order CCSD(T), which lacks that Ti case, is off by 6%, 16%, elevenfold, eightfold and 21%. Four more cases have no calculated rate. Nearly all the rates are of silanes and germanes, and none is of Mo, W, Ru, Rh or Ir, nor of an exchange between centres, a silylation, an addition to an oxo or a transfer of O."], "members": [{"member": "Ir(MeCp)(chd) + HI → Ir(chd)I + MeCpH (MeCp is methylcyclopentadienyl, C6H7) (chd is 1,3-cyclohexadiene, C6H8)", "ωB97M-V": 87.3, "PW6B95-D3(BJ)": 76.9, "PBE0-D3(BJ)": 75.9, "r²SCAN-D4": 66.4}, {"member": "Ir(MeCp)(cod) + HI → Ir(cod)I + MeCpH (MeCp is methylcyclopentadienyl, C6H7) (cod is 1,5-cyclooctadiene, C8H12)", "ωB97M-V": 89.7, "PW6B95-D3(BJ)": 75.6, "PBE0-D3(BJ)": 74.3, "r²SCAN-D4": 66.5}, {"member": "Pt(MeCp)(CH3)3 + HI → Pt(CH3)3I + MeCpH (MeCp is methylcyclopentadienyl, C6H7)", "ωB97M-V": 20.5, "PW6B95-D3(BJ)": 12.1, "PBE0-D3(BJ)": 7.5, "r²SCAN-D4": 2.9}, {"member": "Rh(MeCp)(chd) + HI → Rh(chd)I + MeCpH (MeCp is methylcyclopentadienyl, C6H7) (chd is 1,3-cyclohexadiene, C6H8)", "ωB97M-V": 61.9, "PW6B95-D3(BJ)": 56.3, "PBE0-D3(BJ)": 53.3, "r²SCAN-D4": 55.6}, {"member": "Ru(MeCp)2 + HI → Ru(MeCp)I + MeCpH (MeCp is methylcyclopentadienyl, C6H7)", "ωB97M-V": 173.6, "PW6B95-D3(BJ)": 169.2, "PBE0-D3(BJ)": 166.1, "r²SCAN-D4": 162.5}, {"member": "Sc(MeCp)3 + HI → Sc(MeCp)2I + MeCpH (MeCp is methylcyclopentadienyl, C6H7)", "ωB97M-V": -100.8, "PW6B95-D3(BJ)": -90.8, "PBE0-D3(BJ)": -108.8, "r²SCAN-D4": -100.6}], "agreement": {"margin": 4.0, "all methods": {"on_each_member's_sign": {"agree": 5, "disagree": 0, "too_close_to_tell": 1}, "on_each_pair's_order": {"agree": 14, "disagree": 0, "too_close_to_tell": 1}}, "PW6B95-D3(BJ) against ωB97M-V": {"on_each_member's_sign": {"agree": 6, "disagree": 0}, "on_each_pair's_order": {"agree": 14, "disagree": 0, "too_close_to_tell": 1}, "mean_difference": -5.48, "mean_absolute_difference_as_percent_of_the_mean_size": 9.9, "mean_absolute_difference_in_changes_between_members_as_percent_of_their_mean_size": 8.8}, "PBE0-D3(BJ) against ωB97M-V": {"on_each_member's_sign": {"agree": 6, "disagree": 0}, "on_each_pair's_order": {"agree": 14, "disagree": 0, "too_close_to_tell": 1}, "mean_difference": -10.7, "mean_absolute_difference_as_percent_of_the_mean_size": 12.0, "mean_absolute_difference_in_changes_between_members_as_percent_of_their_mean_size": 3.6}, "r²SCAN-D4 against ωB97M-V": {"on_each_member's_sign": {"agree": 5, "disagree": 0, "too_close_to_tell": 1}, "on_each_pair's_order": {"agree": 14, "disagree": 0, "too_close_to_tell": 1}, "mean_difference": -13.1, "mean_absolute_difference_as_percent_of_the_mean_size": 14.9, "mean_absolute_difference_in_changes_between_members_as_percent_of_their_mean_size": 10.4}}}, {"quantity": "the enthalpy of the fastest path's highest saddle over the free reactants at 298 K, in kJ/mol", "methods_and_checks": ["Single points in def2-TZVPD in PySCF, on ωB97X-D3(BJ) structures (or in a few cases ωB97X-V's) that the learned potential OrbMol-v2 proposed, with harmonic thermal terms. Each is one reaction of free molecules in the gas, which was listed by rule, and the pair may react faster in another way. Against measurements on small molecules, ωB97M-V missed three of our five marks. Its reaction enthalpies are off by 7 kJ/mol on average (8%) in 27 cases with no transition metal, which passed, and by 20 (24%) in 14 with one, which missed. Its 16 rates of abstraction are off threefold on average, which passed. Its 12 other rates are off twentyfold, and their changes between like cases by 106%, which missed. The worst are its only two of transition metals: Ti(NMe2)4 with NH3 is ten million times too slow, for no known reason, and Fe(CO)4 with H2, which changes spin, 20,000 times too fast. Its 20 activation energies are off by 7 kJ/mol (42%), which missed. In that order CCSD(T), which lacks that Ti case, is off by 6%, 16%, elevenfold, eightfold and 21%. Four more cases have no calculated rate. Nearly all the rates are of silanes and germanes, and none is of Mo, W, Ru, Rh or Ir, nor of an exchange between centres, a silylation, an addition to an oxo or a transfer of O."], "members": [{"member": "Ir(MeCp)(chd) + HI → Ir(chd)I + MeCpH (MeCp is methylcyclopentadienyl, C6H7) (chd is 1,3-cyclohexadiene, C6H8)", "ωB97M-V": 83.3, "PW6B95-D3(BJ)": 74.9, "PBE0-D3(BJ)": 67.6, "r²SCAN-D4": 62.1}, {"member": "Ir(MeCp)(cod) + HI → Ir(cod)I + MeCpH (MeCp is methylcyclopentadienyl, C6H7) (cod is 1,5-cyclooctadiene, C8H12)", "ωB97M-V": 64.3, "PW6B95-D3(BJ)": 53.6, "PBE0-D3(BJ)": 48.9, "r²SCAN-D4": 44.3}, {"member": "Pt(MeCp)(CH3)3 + HI → Pt(CH3)3I + MeCpH (MeCp is methylcyclopentadienyl, C6H7)", "ωB97M-V": 67.7, "PW6B95-D3(BJ)": 53.9, "PBE0-D3(BJ)": 40.0, "r²SCAN-D4": 32.7}, {"member": "Rh(MeCp)(chd) + HI → Rh(chd)I + MeCpH (MeCp is methylcyclopentadienyl, C6H7) (chd is 1,3-cyclohexadiene, C6H8)", "ωB97M-V": 56.6, "PW6B95-D3(BJ)": 45.3, "PBE0-D3(BJ)": 32.7, "r²SCAN-D4": 27.4}, {"member": "Ru(MeCp)2 + HI → Ru(MeCp)I + MeCpH (MeCp is methylcyclopentadienyl, C6H7)", "ωB97M-V": 107.8, "PW6B95-D3(BJ)": 98.1, "PBE0-D3(BJ)": 92.8, "r²SCAN-D4": 85.5}, {"member": "Sc(MeCp)3 + HI → Sc(MeCp)2I + MeCpH (MeCp is methylcyclopentadienyl, C6H7)", "ωB97M-V": 10.2, "PW6B95-D3(BJ)": 2.2, "PBE0-D3(BJ)": -10.3, "r²SCAN-D4": -9.9}], "agreement": {"margin": 4.0, "all methods": {"on_each_member's_sign": {"agree": 5, "disagree": 1}, "on_each_pair's_order": {"agree": 14, "disagree": 0, "too_close_to_tell": 1}}, "PW6B95-D3(BJ) against ωB97M-V": {"on_each_member's_sign": {"agree": 5, "disagree": 0, "too_close_to_tell": 1}, "on_each_pair's_order": {"agree": 14, "disagree": 0, "too_close_to_tell": 1}, "mean_difference": -10.3, "mean_absolute_difference_as_percent_of_the_mean_size": 15.9, "mean_absolute_difference_in_changes_between_members_as_percent_of_their_mean_size": 6.8}, "PBE0-D3(BJ) against ωB97M-V": {"on_each_member's_sign": {"agree": 5, "disagree": 1}, "on_each_pair's_order": {"agree": 14, "disagree": 0, "too_close_to_tell": 1}, "mean_difference": -19.7, "mean_absolute_difference_as_percent_of_the_mean_size": 30.3, "mean_absolute_difference_in_changes_between_members_as_percent_of_their_mean_size": 16.4}, "r²SCAN-D4 against ωB97M-V": {"on_each_member's_sign": {"agree": 5, "disagree": 1}, "on_each_pair's_order": {"agree": 14, "disagree": 0, "too_close_to_tell": 1}, "mean_difference": -24.6, "mean_absolute_difference_as_percent_of_the_mean_size": 37.9, "mean_absolute_difference_in_changes_between_members_as_percent_of_their_mean_size": 18.1}}}]}